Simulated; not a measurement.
{"series": "Adsorption of the chlorosilanes on bare MgO(100)", "what_changes": "the number of Cl", "about": "These values are gathered from the members' own records, and the series may have further members that aren't given here. A pair of members is compared in the methods that have both. The methods disagree on it if two put it in opposite orders, each by more than any stated margin, and it's otherwise too close to tell if one is within that margin. Signs are counted likewise. A percentage is null where the mean size is within the margin. Agreement between methods doesn't show that they're right.", "quantities": [{"quantity": "adsorption energy, in eV", "methods_and_checks": ["Plane-wave PAW DFT, with one adsorbate in a periodic slab's cell. A learned potential proposed the poses, r²SCAN+rVV10 relaxed the best, and the other functionals took its lowest structure, which they relaxed again on metals and left as it was elsewhere, so another form may be lower in them. Each value is for the lowest structure found in which the adsorbate stays whole, counted from the clean slab and the free adsorbate, and is negative for binding. A member that reacted in every start, or in effect in its lowest structure, is missing. Reactions weren't searched for and no barrier was calculated, so a member with no remark on a lower product may be only metastable too. Members can also differ in their cell, as each one's coverage shows, and unlike surfaces in their slab's thickness and in how fully they're ended."], "members": [{"member": "SiH4", "note": "0.7 per nm²; no bond to the surface; its class is unchecked against measurements", "r²SCAN+rVV10": -0.34, "rev-vdW-DF2": -0.25, "RPBE-D3": -0.45, "HSE06-D3": -0.48, "ωB97M-V": -0.35}, {"member": "SiH2Cl2", "note": "0.7 per nm²; Si bonded to the surface's O at 1.68 Å, with 1 Mg–O bond of the slab opened; its class is unchecked against measurements", "r²SCAN+rVV10": -1.45, "rev-vdW-DF2": -1.18, "RPBE-D3": -1.42, "HSE06-D3": -1.78, "ωB97M-V": -1.45}, {"member": "SiHCl3", "note": "0.7 per nm²; Si bonded to the surface's O at 1.66 Å, with 1 Mg–O bond of the slab opened; its class is unchecked against measurements", "r²SCAN+rVV10": -1.49, "rev-vdW-DF2": -1.22, "RPBE-D3": -1.41, "HSE06-D3": -1.87, "ωB97M-V": -1.52}, {"member": "SiCl4", "note": "0.7 per nm²; Si bonded to the surface's O at 1.65 Å, with 1 Mg–O bond of the slab opened; its class is unchecked against measurements", "r²SCAN+rVV10": -1.56, "rev-vdW-DF2": -1.27, "RPBE-D3": -1.39, "HSE06-D3": -2.01, "ωB97M-V": -1.61}], "agreement": {"margin": 0.05, "all methods": {"on_each_member's_sign": {"agree": 4, "disagree": 0}, "on_each_pair's_order": {"agree": 3, "disagree": 0, "too_close_to_tell": 3}}, "rev-vdW-DF2 against r²SCAN+rVV10": {"on_each_member's_sign": {"agree": 4, "disagree": 0}, "on_each_pair's_order": {"agree": 4, "disagree": 0, "too_close_to_tell": 2}, "mean_difference": 0.23, "mean_absolute_difference_as_percent_of_the_mean_size": 19.0, "mean_absolute_difference_in_changes_between_members_as_percent_of_their_mean_size": 16.2}, "RPBE-D3 against r²SCAN+rVV10": {"on_each_member's_sign": {"agree": 4, "disagree": 0}, "on_each_pair's_order": {"agree": 3, "disagree": 0, "too_close_to_tell": 3}, "mean_difference": 0.0425, "mean_absolute_difference_as_percent_of_the_mean_size": 8.1, "mean_absolute_difference_in_changes_between_members_as_percent_of_their_mean_size": 24.1}, "HSE06-D3 against r²SCAN+rVV10": {"on_each_member's_sign": {"agree": 4, "disagree": 0}, "on_each_pair's_order": {"agree": 5, "disagree": 0, "too_close_to_tell": 1}, "mean_difference": -0.325, "mean_absolute_difference_as_percent_of_the_mean_size": 26.9, "mean_absolute_difference_in_changes_between_members_as_percent_of_their_mean_size": 26.5}, "ωB97M-V against r²SCAN+rVV10": {"on_each_member's_sign": {"agree": 4, "disagree": 0}, "on_each_pair's_order": {"agree": 5, "disagree": 0, "too_close_to_tell": 1}, "mean_difference": -0.0225, "mean_absolute_difference_as_percent_of_the_mean_size": 1.9, "mean_absolute_difference_in_changes_between_members_as_percent_of_their_mean_size": 4.6}}}]}